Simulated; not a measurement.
{"formula": "RbCr3S3", "space_group": "P6_3/m", "property": "effective masses", "method": {"name": "r²SCAN without spin–orbit coupling or phonons, as the bare bands' conductivity masses, averaged over each edge's carriers at 300 K", "program": "The DFT code and BoltzTraP2 26.3.1", "known_error": "We have no test on magnets or on bands as narrow as its holes', whose masses depend strongly on the functional, and whose real carriers often hop as small polarons."}, "notes": ["A carrier's mass is the harmonic mean over directions.", "The distance to the next band is the least at one k-point, among the states within 0.1 eV of the edge.", "The moments are held in their order, which a real crystal may have lost at 300 K. Another order, even of nearly the same energy, can halve or double a heavy mass.", "Values are capped at 50 mₑ. A heavier mass is only rough, and the interpolation's noise can make it far too light.", "The remaining notes are on the crystal's structure and ground state.", "r²SCAN can choose the wrong magnetic order, or give one to a crystal that really has none."], "caution": "Some of these results are doubtful; see the notes after them.", "structure": {"cell": {"a": 9.009, "c": 4.381}, "sites": [["Rb", "2c", "1/3", "2/3", 0.25], ["Cr", "6h", 0.0319, 0.2048, 0.25], ["S", "6h", 0.3292, 0.2765, 0.25]], "relaxed_in": "r²SCAN", "starting_structure": "a guess, made by putting other elements into another crystal's structure, and relaxing or resizing it with learned potentials"}, "values": {"electron_mass_mₑ": 1.3, "electron_masses_by_direction_mₑ": {"in the ab plane": 9.8, "along c": 0.46}, "electron_density_of_states_mass_mₑ": 4.0, "effective_density_of_conduction_states_at_300_K_per_cm3": 2e+20, "conduction_bottom_at": "M", "distance_to_the_next_conduction_band_of_its_spin_eV": 0.01, "hole_mass_mₑ": 8.3, "hole_masses_by_direction_mₑ": {"in the ab plane": "over 50", "along c": 3.0}, "hole_density_of_states_mass_mₑ": 13, "effective_density_of_valence_states_at_300_K_per_cm3": 1.1e+21, "valence_top_at": "M", "distance_to_the_next_valence_band_of_its_spin_eV": 0.0}, "ground_state": {"method": "r²SCAN", "program": "dft", "energy_above_hull_meV_per_atom": 0, "magnetic_order": "antiferromagnetic"}, "notes_on_the_results": {"notes": ["Holes, whose edge lies at M: 77 mₑ in the ab plane and 3.00 along c, with a harmonic mean of 8.34. Their density-of-states mass, with all bands and valleys, is 12.7 mₑ. At the edge's own wavevector, the next band of its spin lies 0.07 eV lower. Among the states within 0.1 eV of the edge, that vertical distance falls to zero.", "The gap of these bands, 1.01 eV, is well under HSE06's, 1.87, but HSE06 can overstate the gaps of such compounds, so either may be the nearer.", "The remaining notes are on the crystal's structure and ground state.", "Without a U, the gap in r²SCAN of a compound with moments on an open d shell can be several times too narrow."]}, "run_times": {"this_property": ["r²SCAN single point with band energies, 6 runs (14 atoms, 144 k-points, spin-polarised): from 13 s (bands at 1 k-point) to 98 s (bands at 320 k-points) on 16 vCPUs (Intel Xeon), summing to 5.3 min.", "BoltzTraP2, band interpolation and Boltzmann transport (14 atoms, 16 bands, 361 irreducible k-points): 8 s on 4 vCPUs (AMD EPYC).", "Together these used 85 vCPU-minutes."]}}